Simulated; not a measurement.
{"material": "Pnma SrNbO₃(010) on P-3m1 SrZn₂P₂(10-11)", "family": "metals on semiconductors and insulators", "design": {"substrate": "SrZn2P2", "film": "SrNbO3", "fit": 1}, "method": "One abrupt interface between two stoichiometric slabs in vacuum, at 0 K, with the film strained to the substrate. Indices are on the axes of each space group's standard setting. Each crystal was relaxed beforehand in r²SCAN+rVV10 in VASP. The learned potential PET-MAD ranked its faces and endings, and with D3 chose the arrangement, and but for magnetic metals and some other magnets set the film's thinning and inner displacements and each slab's far face, which DFT holds as they are. r²SCAN+rVV10 in our DFT code (PAW, 480 eV, dipole correction) relaxed up to 6 Å on each side of the interface, and the same atoms of each slab alone, for up to three pairs of endings. The values are those of the pair with the highest work of separation less the cost of its two cuts, which is the potential's less what the bare slabs gain in DFT. Band edges are those of the unstrained bulk crystals in HSE06, plus any spin–orbit shift from r²SCAN in VASP, lined up by the atoms' potentials in each slab's middle, and followed to the interface along any field there.", "check_against_measurements": {"summary": "The barriers were compared with published measurements on 249 pairs, whatever face was measured and with a pair's two barriers related by its measured gap, and were 0.45 eV off for electrons and 0.53 for holes (root mean square), with the largest misses on wide gaps. Their differences between two substrates under one metal beat predicting none, though for electrons only narrowly without the gaps of over 5 eV, but those between two metals on one substrate didn't: they were 0.44 eV off against 0.38, though 70% of those measured at 0.2 eV or more had the right sign. The works were compared with those of 62 pairs, mostly from liquid drops on ceramics or glass and then raised by 28% (the median by which the solid metals' calculated surface energies exceed their liquids' measured surface tensions), and were 0.76 J/m² too high on average, most of all on nitrides, SiC and diamond, and their differences were worse than predicting none (1.04 against 0.54 J/m²). The dipole is unchecked. Where two metals' barriers were calculated to differ by 0.65 eV or more, the measured difference was typically a third of that, so a ranking of metals is the calculation's, and may not hold in real contacts. The 25 electron barriers that were calculated at 0.6 eV or less, with 1.5 eV or more for holes, were 0.5 eV too low on average. About a fifth of the library was added after this comparison: most of its magnets, ordered alloys and semimetals, every crystal of over 24 atoms, and those with Pr, Nd or a noble gas. Eleven electron barriers with those metals, seven of them Cr's, were then 0.77 eV off, or 0.43 without Cr on BN, which was 2.2 eV too low. Three more were stopped unfinished.", "properties": {"electron barrier": {"bar": "missed, with an error in a change of substrate of 0.63 eV, against a bar of 0.40 and 1.31 for predicting no change", "least_change_taken_as_resolved": "0.65 eV"}, "hole barrier": {"bar": "missed, with an error in a change of substrate of 0.80 eV, against a bar of 0.40 and 1.71 for predicting no change", "least_change_taken_as_resolved": "0.8 eV"}}, "failed": {"a barrier's change between two metals on one substrate": "an error of 0.44 eV, against a bar of 0.40 and 0.38 for predicting no change", "work of separation": "an error in a change of 1.04 J/m², against a bar of 0.45 and 0.54 for predicting no change"}}, "known_limit": "Against measurements of liquid metals on crystals with a gap, this method's works of separation did worse than predicting no change. They are those of ideal, clean faces, and can be many times the measured ones, above all on diamond, SiC and nitrides.", "warnings": ["SrNbO₃ is taken to have no magnetic order, and so has no spin here, whether or not r²SCAN would give it a moment.", "Nothing tests how far the two crystals would react in time, or whether this interface could be grown. Other faces, endings or oxygen contents can give very different values."], "substrate": {"formula": "SrZn2P2", "space_group": "P-3m1", "lattice_lengths_A": [4.068, 4.068, 7.079], "face": "(10-11)", "cells_in_the_ending": 1, "outer_planes_before_relaxing": "Zn, SrP at 0.8 Å, P at 1.1 Å, Zn at 1.9 Å", "on_the_relaxed_bare_face": "each element's outermost atom lies at a depth of 0.0 Å for Zn, 0.1 Å for P and 0.3 Å for Sr", "hse06_gap_eV": 1.45, "r2scan_rvv10_gap_without_spin_orbit_coupling_eV": 1.05, "spin_orbit_coupling_included": true, "bare_ionisation_energy_eV": 3.99, "bare_electron_affinity_eV": 2.54}, "film": {"formula": "SrNbO3", "space_group": "Pnma", "lattice_lengths_A": [5.676, 8.051, 5.684], "face": "(010)", "cells_in_the_ending": 1, "outer_planes_before_relaxing": "Nb₂O₄, Sr₂O₂ at 2.1 Å", "on_the_relaxed_bare_face": "each element's outermost atom lies at a depth of 0.0 Å for O, 0.2 Å for Nb and 2.0 Å for Sr", "note": "The lattice lengths are the unstrained crystal's, and the bare levels the strained film's.", "bare_work_function_eV": 2.1}, "fit": "3 cells of SrNbO₃(010) on 3 of SrZn₂P₂(10-11), with [101] along [2-1-1-3], in 96.5 Å² and 195 atoms; the film is strained by +4.6% and −4.7% in the plane and −0.2% along its normal", "values": {"electron_barrier_eV": 0.57, "hole_barrier_eV": 0.88, "work_of_separation_J_per_m2": 1.27, "shortest_distance_across_A": 2.55, "interface_dipole_eV": -1.01}, "standard_errors": {}, "definitions": {"electron_barrier_eV": "The substrate's conduction edge less the Fermi level.", "hole_barrier_eV": "The Fermi level less the substrate's valence edge.", "work_of_separation_J_per_m2": "The energy to part the interface into two relaxed slabs, with the film still strained.", "shortest_distance_across_A": "The shortest distance between an atom of the substrate and one of the film.", "interface_dipole_eV": "How far joining raises the film's levels against the substrate's, from where a common vacuum level puts them."}, "search": ["the learned potential PET-MAD, with D3's dispersion, relaxed 32 placings of 2 pairs of endings, and has a work of separation of 1.35 J/m² for this one", "SrZn₂P₂ ends, before relaxing and in one cell of its face, in Zn, SrP at 0.8 Å, P at 1.1 Å, Zn at 1.9 Å", "SrNbO₃ ends, before relaxing and in one cell of its face, in Nb₂O₄, Sr₂O₂ at 2.1 Å"], "other_endings": ["in the same DFT with SrNbO₃ ending in Sr₂O₂, Nb₂O₄ at 2.0 Å, which ranks 0.35 J/m² behind: electron barrier 0.09 eV, hole barrier 1.36 eV, dipole −0.31 eV and work of separation 0.90 J/m², with a bare work function of 2.32 eV for SrNbO₃ and O–Zn nearest across (its joined cell's furthest atom, of Zn, moved 0.82 Å; less sure, for charge in r²SCAN's own bands)"], "bonding": "shortest distance across 2.55 Å (O–Sr, the film's atom first); contacts within 1.17 times their covalent radii and 0.7 Å of both atoms' shortest: O–Sr 8.3 per nm² at 2.55–3.02 Å, Nb–Zn 3.1 per nm² at 2.69–3.12 Å, Nb–P 6.2 per nm² at 2.69–2.98 Å, Nb–Sr 3.1 per nm² at 3.30–3.33 Å", "structure": {"cell_A": [[2.034, 7.907, 0.0], [-12.204, 0.0, 0.0], [0.0, 0.0, 46.08]], "symbols": "Zn P Sr P Zn Zn P Sr P Zn Zn P Sr P Zn Zn P Sr P Zn Zn P Sr P Zn Zn P Sr P Zn Zn P Sr P Zn Zn P Sr P Zn Zn P Sr P Zn Zn P Sr P Zn Zn P Sr P Zn Zn P Sr P Zn Zn P Sr P Zn Zn P Sr P Zn Zn P Sr P Zn Zn P Sr P Zn Zn P Sr P Zn Zn P Sr P Zn Zn P Sr P Zn Zn P Sr P Zn Zn P Sr P Zn Sr Sr O O O O Nb Nb O O Sr Sr O O O O Nb Nb O O Sr Sr O O O O Nb Nb O O Sr Sr O O O O Nb Nb O O Sr Sr O O O O Nb Nb O O Sr Sr O O O O Nb Nb O O Sr Sr O O O O Nb Nb O O Sr Sr O O O O Nb Nb O O Sr Sr O O O O Nb Nb O O", "substrate_atoms": 105, "positions_from_the_learned_potential_A": [[-8.14, 2.96, 7.07], [-6.1, 4.12, 7.25], [-8.14, 6.36, 7.4], [-8.14, 0.69, 7.62], [-6.1, 1.74, 8.5], [-6.1, 4.53, 9.68], [-8.14, 5.69, 10.4], [-8.14, 0.04, 10.63], [-6.1, 2.31, 10.83], [-8.14, 3.45, 11.54], [-8.14, 6.15, 12.83], [-6.1, 7.27, 13.58], [-6.1, 1.63, 13.76], [-8.14, 3.9, 13.94], [-6.1, 5.02, 14.7], [-6.1, 7.72, 15.98], [-6.1, 0.93, 16.73], [-8.14, 3.2, 16.92], [-6.1, 5.47, 17.1], [-8.14, 6.59, 17.85], [-6.1, 1.38, 19.13], [-8.14, 2.5, 19.89], [-6.1, 4.77, 20.07], [-8.14, 7.04, 20.25], [-8.14, 0.25, 21.01], [-8.13, 2.94, 22.28], [-6.09, 4.11, 22.99], [-8.15, 6.32, 23.22], [-8.12, 0.71, 23.37], [-6.04, 1.84, 24.05], [-6.07, 4.64, 25.35], [-8.22, 5.5, 26.27], [-6.08, 7.9, 26.27], [-6.01, 2.45, 26.41], [-8.19, 3.21, 26.63], [-4.07, 2.96, 7.07], [-2.03, 4.12, 7.25], [-4.07, 6.36, 7.4], [-4.07, 0.69, 7.62], [-2.04, 1.74, 8.5], [-2.03, 4.53, 9.68], [-4.07, 5.69, 10.4], [-4.07, 0.04, 10.63], [-2.04, 2.31, 10.83], [-4.07, 3.45, 11.54], [-4.07, 6.15, 12.83], [-2.03, 7.27, 13.58], [-2.03, 1.63, 13.76], [-4.07, 3.9, 13.94], [-2.03, 5.02, 14.7], [-2.03, 7.72, 15.98], [-2.03, 0.93, 16.73], [-4.07, 3.2, 16.92], [-2.03, 5.47, 17.1], [-4.07, 6.59, 17.85], [-2.03, 1.38, 19.13], [-4.07, 2.5, 19.89], [-2.03, 4.77, 20.07], [-4.07, 7.04, 20.25], [-4.07, 0.25, 21.01], [-4.06, 2.92, 22.28], [-2.05, 4.06, 23.02], [-4.05, 6.39, 23.21], [-4.04, 0.69, 23.43], [-1.98, 1.75, 24.06], [-2.05, 4.74, 25.31], [-4.02, 5.91, 26.27], [-3.99, 0.23, 26.89], [-1.9, 2.3, 26.39], [-3.87, 3.62, 26.77], [-0.0, 2.96, 7.07], [-10.17, 4.12, 7.25], [-0.0, 6.36, 7.4], [-0.0, 0.69, 7.62], [-10.17, 1.74, 8.5], [-10.17, 4.53, 9.68], [-0.0, 5.69, 10.4], [-0.0, 0.04, 10.63], [-10.17, 2.31, 10.83], [0.0, 3.45, 11.54], [-0.0, 6.15, 12.83], [-10.17, 7.27, 13.58], [-10.17, 1.63, 13.76], [-0.0, 3.9, 13.94], [-10.17, 5.02, 14.7], [-10.17, 7.72, 15.98], [-10.17, 0.93, 16.73], [0.0, 3.2, 16.92], [-10.17, 5.47, 17.1], [0.0, 6.59, 17.85], [-10.17, 1.38, 19.13], [0.0, 2.5, 19.89], [-10.17, 4.77, 20.07], [-0.0, 7.04, 20.25], [0.0, 0.25, 21.01], [-0.02, 2.88, 22.28], [-10.21, 4.01, 23.04], [-0.02, 6.37, 23.21], [0.01, 0.62, 23.4], [-10.19, 1.72, 24.13], [-10.21, 4.73, 25.27], [-0.09, 5.67, 26.23], [-10.18, 7.63, 27.05], [-10.18, 2.01, 26.54], [0.13, 3.36, 26.66], [-2.69, 4.44, 38.86], [-3.83, 0.79, 38.84], [-0.21, 5.6, 39.01], [-9.09, 4.86, 39.01], [-2.22, 6.67, 37.26], [0.23, 7.84, 37.16], [-8.86, 4.57, 37.03], [-0.4, 5.91, 37.03], [-10.78, 5.12, 36.76], [-1.02, 3.95, 36.87], [-10.27, 7.2, 34.97], [-11.25, 3.22, 34.96], [-0.57, 6.12, 35.02], [-3.93, 7.0, 35.02], [-0.99, 3.94, 33.06], [-10.77, 5.16, 33.23], [-0.4, 5.91, 32.97], [-8.87, 4.6, 32.99], [0.2, 7.84, 32.95], [-2.24, 6.64, 32.79], [-2.8, 4.49, 30.86], [-3.84, 0.55, 30.86], [-0.25, 5.85, 30.98], [-8.99, 4.88, 31.03], [-2.26, 6.47, 29.08], [0.09, 7.86, 28.91], [-8.79, 4.81, 28.99], [-0.36, 5.84, 28.94], [-10.68, 5.31, 28.91], [-0.87, 3.9, 29.12], [-7.43, 1.81, 38.86], [-6.54, 6.07, 38.84], [-4.95, 2.96, 39.01], [-1.63, 2.22, 39.01], [-6.97, 4.03, 37.26], [-4.52, 5.2, 37.16], [-1.4, 1.93, 37.03], [-5.15, 3.27, 37.03], [-3.32, 2.48, 36.76], [-5.77, 1.31, 36.87], [-2.82, 4.56, 34.97], [-3.79, 0.58, 34.96], [-5.32, 3.48, 35.02], [-8.68, 4.37, 35.02], [-5.74, 1.28, 33.16], [-3.3, 2.52, 33.26], [-5.15, 3.24, 32.99], [-1.42, 1.93, 32.99], [-4.55, 5.19, 32.9], [-6.98, 4.01, 32.81], [-7.49, 1.94, 30.99], [-6.53, 5.94, 30.97], [-5.05, 2.98, 31.06], [-1.56, 1.97, 31.03], [-7.02, 3.95, 29.27], [-4.7, 5.14, 29.36], [-1.49, 1.99, 29.0], [-5.28, 3.06, 29.01], [-3.34, 2.55, 29.12], [-5.56, 1.06, 29.03], [-10.14, 7.08, 38.86], [-11.28, 3.43, 38.84], [-9.7, 0.33, 39.01], [-4.34, 7.49, 39.01], [-11.71, 1.4, 37.26], [-9.27, 2.57, 37.16], [-4.12, 7.2, 37.03], [-9.9, 0.63, 37.03], [-6.03, 7.75, 36.76], [-8.48, 6.58, 36.87], [-7.56, 1.93, 34.97], [-6.5, 5.85, 34.96], [-10.06, 0.85, 35.02], [-1.22, 1.73, 35.02], [-8.44, 6.6, 33.16], [-6.02, 7.79, 33.26], [-9.88, 0.64, 33.01], [-4.13, 7.19, 32.99], [-9.3, 2.6, 32.91], [-11.72, 1.38, 32.8], [-10.21, 7.29, 30.92], [-11.25, 3.37, 30.9], [-9.69, 0.48, 31.04], [-4.31, 7.34, 31.01], [-11.79, 1.3, 29.21], [-9.36, 2.71, 29.43], [-4.21, 6.99, 29.0], [-9.84, 0.85, 29.06], [-6.0, 7.9, 28.81], [-8.43, 6.78, 29.05]], "relaxed_positions_A": [[-8.14, 2.96, 7.07], [-6.1, 4.12, 7.25], [-8.14, 6.36, 7.4], [-8.14, 0.69, 7.62], [-6.1, 1.74, 8.5], [-6.1, 4.53, 9.68], [-8.14, 5.69, 10.4], [-8.14, 0.04, 10.63], [-6.1, 2.31, 10.83], [-8.14, 3.45, 11.54], [-8.14, 6.15, 12.83], [-6.1, 7.27, 13.58], [-6.1, 1.63, 13.76], [-8.14, 3.9, 13.94], [-6.1, 5.02, 14.7], [-6.1, 7.72, 15.98], [-6.1, 0.93, 16.73], [-8.14, 3.2, 16.92], [-6.1, 5.47, 17.1], [-8.14, 6.59, 17.85], [-6.1, 1.38, 19.13], [-8.14, 2.5, 19.89], [-6.1, 4.77, 20.07], [-8.14, 7.04, 20.25], [-8.14, 0.25, 21.01], [-8.13, 2.96, 22.29], [-6.09, 4.12, 23.01], [-8.14, 6.34, 23.24], [-8.11, 0.72, 23.38], [-6.03, 1.85, 24.08], [-6.08, 4.6, 25.39], [-8.19, 5.49, 26.3], [-6.1, 7.89, 26.29], [-6.06, 2.38, 26.46], [-8.23, 3.17, 26.65], [-4.07, 2.96, 7.07], [-2.03, 4.12, 7.25], [-4.07, 6.36, 7.4], [-4.07, 0.69, 7.62], [-2.04, 1.74, 8.5], [-2.03, 4.53, 9.68], [-4.07, 5.69, 10.4], [-4.07, 0.04, 10.63], [-2.04, 2.31, 10.83], [-4.07, 3.45, 11.54], [-4.07, 6.15, 12.83], [-2.03, 7.27, 13.58], [-2.03, 1.63, 13.76], [-4.07, 3.9, 13.94], [-2.03, 5.02, 14.7], [-2.03, 7.72, 15.98], [-2.03, 0.93, 16.73], [-4.07, 3.2, 16.92], [-2.03, 5.47, 17.1], [-4.07, 6.59, 17.85], [-2.03, 1.38, 19.13], [-4.07, 2.5, 19.89], [-2.03, 4.77, 20.07], [-4.07, 7.04, 20.25], [-4.07, 0.25, 21.01], [-4.06, 2.95, 22.29], [-2.05, 4.09, 23.03], [-4.04, 6.39, 23.22], [-4.04, 0.71, 23.43], [-1.97, 1.76, 24.06], [-2.05, 4.74, 25.33], [-4.03, 5.88, 26.27], [-3.98, 0.21, 26.92], [-1.93, 2.28, 26.39], [-3.88, 3.6, 26.8], [-0.0, 2.96, 7.07], [-10.17, 4.12, 7.25], [-0.0, 6.36, 7.4], [-0.0, 0.69, 7.62], [-10.17, 1.74, 8.5], [-10.17, 4.53, 9.68], [-0.0, 5.69, 10.4], [-0.0, 0.04, 10.63], [-10.17, 2.31, 10.83], [0.0, 3.45, 11.54], [0.0, 6.15, 12.83], [-10.17, 7.27, 13.58], [-10.17, 1.63, 13.76], [0.0, 3.9, 13.94], [-10.17, 5.02, 14.7], [-10.17, 7.72, 15.98], [-10.17, 0.93, 16.73], [0.0, 3.2, 16.92], [-10.17, 5.47, 17.1], [0.0, 6.59, 17.85], [-10.17, 1.38, 19.13], [0.0, 2.5, 19.89], [-10.17, 4.77, 20.07], [0.0, 7.04, 20.25], [0.0, 0.25, 21.01], [-0.02, 2.91, 22.29], [-10.2, 4.03, 23.06], [-0.01, 6.38, 23.23], [0.02, 0.64, 23.39], [-10.19, 1.73, 24.13], [-10.2, 4.69, 25.32], [-0.07, 5.65, 26.24], [-10.19, 7.61, 27.08], [-10.22, 1.99, 26.54], [0.11, 3.35, 26.74], [-2.7, 4.43, 38.89], [-3.84, 0.78, 38.87], [-0.22, 5.58, 39.04], [-9.1, 4.84, 39.04], [-2.23, 6.66, 37.29], [0.21, 7.83, 37.19], [-8.87, 4.55, 37.06], [-0.42, 5.89, 37.06], [-10.79, 5.1, 36.79], [-1.03, 3.93, 36.9], [-10.28, 7.19, 35.0], [-11.26, 3.2, 34.99], [-0.58, 6.1, 35.05], [-3.95, 6.99, 35.05], [-1.0, 3.92, 33.1], [-10.78, 5.15, 33.26], [-0.41, 5.89, 33.0], [-8.88, 4.59, 33.02], [0.18, 7.83, 32.97], [-2.25, 6.61, 32.83], [-2.81, 4.47, 30.9], [-3.84, 0.53, 30.9], [-0.27, 5.82, 31.0], [-9.02, 4.84, 31.06], [-2.27, 6.47, 29.1], [0.09, 7.84, 28.94], [-8.81, 4.79, 29.03], [-0.38, 5.82, 28.97], [-10.71, 5.28, 28.93], [-0.89, 3.88, 29.11], [-7.44, 1.79, 38.89], [-6.55, 6.05, 38.87], [-4.97, 2.95, 39.04], [-1.64, 2.21, 39.04], [-6.98, 4.02, 37.29], [-4.53, 5.19, 37.19], [-1.42, 1.92, 37.06], [-5.16, 3.26, 37.06], [-3.33, 2.47, 36.79], [-5.78, 1.3, 36.9], [-2.83, 4.55, 35.0], [-3.8, 0.57, 34.99], [-5.33, 3.47, 35.05], [-8.69, 4.36, 35.05], [-5.75, 1.26, 33.18], [-3.32, 2.5, 33.29], [-5.17, 3.22, 33.02], [-1.43, 1.91, 33.01], [-4.57, 5.18, 32.93], [-7.0, 3.98, 32.83], [-7.49, 1.91, 31.0], [-6.53, 5.9, 31.0], [-5.05, 2.98, 31.07], [-1.57, 1.97, 31.05], [-7.04, 3.96, 29.26], [-4.7, 5.11, 29.33], [-1.5, 1.97, 29.03], [-5.29, 3.04, 29.01], [-3.34, 2.51, 29.08], [-5.56, 1.04, 29.05], [-10.15, 7.07, 38.89], [-11.29, 3.42, 38.87], [-9.71, 0.31, 39.04], [-4.35, 7.48, 39.04], [-11.72, 1.38, 37.29], [-9.28, 2.55, 37.19], [-4.13, 7.19, 37.06], [-9.91, 0.62, 37.06], [-6.04, 7.74, 36.79], [-8.49, 6.57, 36.9], [-7.57, 1.91, 35.0], [-6.51, 5.84, 34.99], [-10.08, 0.83, 35.05], [-1.23, 1.72, 35.05], [-8.45, 6.58, 33.19], [-6.03, 7.78, 33.27], [-9.9, 0.63, 33.02], [-4.14, 7.17, 33.02], [-9.32, 2.59, 32.94], [-11.74, 1.36, 32.84], [-10.23, 7.28, 30.96], [-11.25, 3.33, 30.93], [-9.72, 0.49, 31.07], [-4.31, 7.29, 31.03], [-11.8, 1.28, 29.22], [-9.36, 2.71, 29.36], [-4.22, 6.97, 29.03], [-9.85, 0.82, 29.08], [-6.01, 7.86, 28.85], [-8.48, 6.76, 29.05]], "largest_force_eV_per_A": 0.014}, "run_times": ["structure search with the learned potential PET-MAD and D3 (195 atoms): 380 s on 16 vCPUs (Intel Xeon).", "r²SCAN+rVV10 potentials and edges of a bulk crystal in our DFT code (5 atoms): 5 s on 16 vCPUs (AMD EPYC).", "HSE06 band edges of a bulk crystal in our DFT code (5 atoms): 10 s on 16 vCPUs (Intel Xeon).", "r²SCAN+rVV10 relaxation of a slab in our DFT code, 4 runs (90 to 195 atoms): 345 to 3,627 s each on 16 vCPUs (Intel Xeon).", "r²SCAN+rVV10 single point of a slab in our DFT code (195 atoms): 1,487 s on 60 vCPUs (Intel Xeon).", "r²SCAN+rVV10 relaxation of a slab in our DFT code, 2 runs (105 to 195 atoms): 115 to 641 s each on 16 vCPUs (Intel Xeon).", "r²SCAN+rVV10 single point of a slab in our DFT code (105 atoms): 155 s on 16 vCPUs (Intel Xeon).", "r²SCAN+rVV10 single point of a slab in our DFT code, 2 runs (90 atoms): 468 to 503 s each on 16 vCPUs (Intel Xeon).", "r²SCAN+rVV10 single point of a slab in our DFT code (195 atoms): 353 s on 60 vCPUs (AMD EPYC)."]}